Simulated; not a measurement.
{"reaction": "SiCl(CH3)3 + Zn(C2H5)2 → Si(CH2CH3)(CH3)3 + Zn(C2H5)Cl", "what": "Exchange of ligands in the gas: Cl on Si changes places with C2H5 on the Zn of Zn(C2H5)2.", "about": "One reaction of two uncharged molecules in the gas. The first is a precursor for atomic layer or chemical vapour deposition, a fragment of one or the product of its earlier exchanges, and the other a co-reactant, etchant, by-product or radical that it may meet. Such reactions run where doses overlap, and are only analogues of those on a surface. The reaction was listed by rule, so the same pair may react faster in another way, and its molecules may never have been made. Each is taken as a monomer, though some, such as BH3 and many of Al's, dimerise. Formulas show which atoms are joined, and no multiple bonds.", "method": {"program": "PySCF 2.15.1, in Gaussian basis sets with density fitting. Elements beyond Kr have scalar-relativistic core potentials, and lighter ones no relativity.", "search": "The learned potential OrbMol-v2 searched each molecule's shapes, conformers and spins. It sought the path from random guesses with the bonds half made, and by drawing the free molecules together, and followed each saddle down on both sides. Isomers of one complex are taken to interconvert freely.", "structures": "The lowest few forms of each molecule and the lowest path's saddles were relaxed in ωB97X-D3(BJ), in def2-TZVP with def2-SVP on C and H. So were that path's intermediates, and the reactants' complex and the deepest one where the potential binds them by over 34 kJ/mol, in one whole spin. That functional also gave the harmonic vibrations (by finite differences), the dipoles, the Mayer bond orders and the Hirshfeld charges, whose free atoms are spherical, spin-restricted Hartree–Fock ones.", "energies": "Single points on those structures in def2-TZVPD, with no counterpoise correction. ωB97M-V is the main method, and each molecule has the spin that is lowest in it. Open shells are unrestricted, and so is a singlet saddle, pair's complex or molecule with a partly filled d shell, where ωB97X-D3(BJ) finds that lower. Those states were tested for stability only in that functional, from which the others start. The d⁰ molecules of Cr, Ru and Os were tested too, unless a doubt says otherwise, but are taken as open shells only where all four functionals prefer that by 8 kJ/mol or more, since exact exchange favours it. Other singlet molecules are restricted and untested. r²SCAN has no exact exchange, and usually puts barriers too low. Spin–orbit coupling is left out, but for the levels of free O, OH and halogen atoms, which are from separate first-order PBE0 runs in our DFT code.", "CCSD(T)": "On restricted Hartree–Fock orbitals with a frozen core, in def2-TZVPP, plus MP2's change on going to def2-QZVPP. It isn't extrapolated to a complete basis. Transition metals' outer s and p shells, and the d shells of Ga to Br and In to I, are correlated in these valence bases with no counterpoise correction, which overbinds their saddles and complexes (by up to 26 kJ/mol, or 39%, in a few tests in MP2).", "thermal_terms": "Ideal gases at 1 bar, of rigid rotors with unscaled harmonic vibrations, each in one conformer. The entropy of modes under about 100 cm⁻¹ is damped by Grimme's formula. All the methods share these terms.", "rates": "Transition-state theory from the free reactants over each saddle, with Eckart's tunnelling. That is in series with their meeting, as hard spheres 5 Å across, and with the products' parting, by detailed balance with such a meeting (or for a single product, with its falling apart at kT/h). They're forward rates, in the limit of high pressure, with any complex in a steady state. An error of 10 kJ/mol changes one eightfold at 300 °C. The shared entropies' error can be tenfold too, and isn't in the spread."}, "known_errors": ["Against measurements on small molecules, ωB97M-V missed three of our five marks. Its reaction enthalpies are off by 7 kJ/mol on average (8%) in 27 cases with no transition metal, which passed, and by 20 (24%) in 14 with one, which missed. Its 16 rates of abstraction are off threefold on average, which passed. Its 12 other rates are off twentyfold, and their changes between like cases by 106%, which missed. The worst are its only two of transition metals: Ti(NMe2)4 with NH3 is ten million times too slow, for no known reason, and Fe(CO)4 with H2, which changes spin, 20,000 times too fast. Its 20 activation energies are off by 7 kJ/mol (42%), which missed. In that order CCSD(T), which lacks that Ti case, is off by 6%, 16%, elevenfold, eightfold and 21%. Four more cases have no calculated rate. Nearly all the rates are of silanes and germanes, and none is of Mo, W, Ru, Rh or Ir, nor of an exchange between centres, a silylation, an addition to an oxo or a transfer of O.", "In 47 random cases with a rate, most of them small, a separate search from other random starts gave one over ten times higher in 1 (2%), by 300,000 times, and over ten times lower in 2.", "DFT refines only the potential's lowest saddle for a stage, unless that fails. "], "molecules": {"SiCl(CH3)3": {"spin": "singlet", "reacting_bonds": ["Si–Cl 2.08 Å, order 1.09"], "charges_e": ["Si +0.39"], "dipole_D": 2.32, "symmetry_number": 3}, "Zn(C2H5)2": {"spin": "singlet", "reacting_bonds": ["Zn–C 1.96 Å, order 0.97"], "charges_e": ["Zn +0.48"], "dipole_D": 0.13, "symmetry_number": 2}, "Si(CH2CH3)(CH3)3": {"spin": "singlet", "reacting_bonds": ["Si–C 1.88 Å, order 1.07"], "charges_e": ["Si +0.38"], "dipole_D": 0.05, "symmetry_number": 1}, "Zn(C2H5)Cl": {"spin": "singlet", "reacting_bonds": ["Zn–Cl 2.11 Å, order 1.02"], "charges_e": ["Zn +0.50"], "dipole_D": 2.61, "symmetry_number": 1}}, "reaction_enthalpy_at_298_K_kJ_mol": {"ωB97M-V": -54.7, "PW6B95-D3(BJ)": -55.2, "PBE0-D3(BJ)": -55.4, "r²SCAN-D4": -53.3, "CCSD(T)": -52.6, "range": "2.8 kJ/mol, 5% of their mean size", "signs": "agree"}, "of_which_zero_point_kJ_mol": 2.7, "reaction_entropy_at_298_K_J_mol_K": -1.3, "ωB97M-V_reaction_free_energy_at_1_bar_kJ_mol": {"100 °C": -54.3, "200 °C": -54.2, "300 °C": -54.0, "400 °C": -53.9}, "paths": [{"whole_spin": "singlet", "tries": 176, "path": "The lowest found. A lower one may exist.", "stages": [{"saddle_between": "the reactants' complex and the products' complex, by descents on the potential, whose saddle is like this one", "imaginary_mode_cm-1": "196i", "enthalpy_over_the_free_reactants_at_298_K_kJ_mol": {"ωB97M-V": 125.0, "PW6B95-D3(BJ)": 118.9, "PBE0-D3(BJ)": 123.3, "r²SCAN-D4": 118.4, "range": "6.6 kJ/mol, 5% of their mean size", "signs": "agree"}, "of_which_zero_point_kJ_mol": 5.7, "entropy_at_298_K_J_mol_K": -193.3, "parting": ["Si–Cl 2.37 Å, order 0.64", "Zn–C 2.04 Å, order 0.72"], "forming": ["Si–C 2.57 Å, order 0.29", "Zn–Cl 2.46 Å, order 0.41"], "other_bonds_between_the_two": ["Si–Zn 2.72 Å, order 0.14"], "charge_on_the_first_reactants_atoms_e": -0.05, "structure_Å": "C 0.00 0.00 0.00; H 0.03 0.36 1.05; H 0.06 0.88 -0.65; H 0.89 -0.62 -0.17; Si -1.63 -0.93 -0.17; C -1.47 -2.38 1.00; H -0.86 -2.09 1.87; H -2.46 -2.72 1.34; H -0.98 -3.22 0.49; C -2.87 0.41 0.27; H -2.46 1.04 1.07; H -3.83 -0.02 0.58; H -3.08 1.07 -0.59; Cl -3.34 -2.06 -1.38; Zn -2.25 -0.33 -2.75; C -3.39 0.98 -3.66; H -3.04 1.99 -3.41; H -3.24 0.88 -4.75; C -4.87 0.82 -3.31; H -5.25 -0.18 -3.58; H -5.05 0.94 -2.23; H -5.51 1.57 -3.83; C -0.53 -1.38 -2.45; H -0.29 -2.07 -1.62; H 0.34 -0.73 -2.56; C -0.73 -2.28 -3.69; H 0.16 -2.91 -3.88; H -1.59 -2.95 -3.57; H -0.89 -1.69 -4.61"}]}], "rates": {"°C": [100, 200, 300, 400], "log10_rate_constant_cm3_per_molecule_and_s": {"ωB97M-V": [-34.1, -30.2, -27.7, -25.9], "PW6B95-D3(BJ)": [-33.2, -29.6, -27.2, -25.5], "PBE0-D3(BJ)": [-33.8, -30.1, -27.6, -25.8], "r²SCAN-D4": [-33.2, -29.5, -27.1, -25.4], "range": [0.9, 0.7, 0.6, 0.5]}, "ωB97M-V_log10_chance_per_collision": [-24.5, -20.8, -18.3, -16.5], "ωB97M-V_limited_at_300_°C_by": "a saddle", "ωB97M-V_tunnelling_factor_at_the_highest_saddle": [1.0, 1.0, 1.0, 1.0]}, "run_times": ["search over shapes, conformers and spins, with the learned potential OrbMol-v2, 4 runs (9 to 20 atoms): 19 to 44 s each on 4 vCPUs (AMD EPYC).", "ωB97X-D3(BJ) relaxations and vibrations, and single points in four functionals, in PySCF, 3 runs (14 to 20 atoms): 279 to 478 s each on 8 vCPUs (AMD EPYC, Intel Xeon).", "ωB97X-D3(BJ) relaxations and vibrations, and single points in four functionals, in PySCF (9 atoms): 205 s on 4 vCPUs (AMD EPYC).", "search for a reaction's path, with the learned potential OrbMol-v2, 2 runs (29 atoms): 1,007 to 1,254 s each on 16 vCPUs (AMD EPYC).", "ωB97X-D3(BJ) saddle search and vibrations, and single points in four functionals, in PySCF (29 atoms): 2,052 s on 16 vCPUs (Intel Xeon).", "CCSD(T) in a triple-zeta basis, and MP2 in that and a quadruple-zeta one, in PySCF, 3 runs (14 to 20 atoms): 504 to 1,953 s each on 16 vCPUs (AMD EPYC).", "CCSD(T) in a triple-zeta basis, and MP2 in that and a quadruple-zeta one, in PySCF (9 atoms): 350 s on 8 vCPUs (AMD EPYC)."]}